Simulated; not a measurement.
{"series": "Zn at the grain boundaries of Al (fcc)", "what_changes": "the boundary", "about": "These values are gathered from the members' own records, and the series may have further members that aren't given here. A pair of members is compared in the methods that have both. The methods disagree on it if two put it in opposite orders, each by more than any stated margin, and it's otherwise too close to tell if one is within that margin. Signs are counted likewise. A percentage is null where the mean size is within the margin. Agreement between methods doesn't show that they're right.", "quantities": [{"quantity": "segregation energy, in eV: the guest's lowest form at the boundary less its lowest in the bulk, so negative where it's bound", "methods_and_checks": ["r²SCAN relaxations, from a learned potential's search, with the other methods as single points on those structures, scaled to their own lattices. They're at 0 K, with one guest in a small periodic cell. In our tests on 14 cases in metals, twice the area moved the lowest segregation energy by 0.04 eV on average (6% of the mean size, and at most 0.20 eV), and the change in the work of separation by 0.05 eV on average (5% of the mean size, and at most 0.39 eV). Harder searches on other potentials found a form over 0.05 eV lower, in the bulk or at the boundary, in none of 40 random cases, and on the faces in 1 of 40. This sort missed its lab check, of segregation energies in metals. Differences between guests' enthalpies in one metal were off by 0.43 eV, or 139% of their measured size. The median of three of our higher-energy boundaries stood for a polycrystal. Ours is the lowest site's energy at 0 K, while a measurement is made hot, and averages over many sites."], "members": [{"member": "Σ11 (113)[1-10] symmetric tilt boundary", "r²SCAN": -0.07, "PBEsol": -0.06, "RPBE": -0.06}, {"member": "Σ5 (310)[001] symmetric tilt boundary", "r²SCAN": -0.19, "PBEsol": -0.15, "RPBE": -0.13}], "agreement": {"margin": 0.05, "all methods": {"on_each_member's_sign": {"agree": 2, "disagree": 0}, "on_each_pair's_order": {"agree": 1, "disagree": 0}}, "PBEsol against r²SCAN": {"on_each_member's_sign": {"agree": 2, "disagree": 0}, "on_each_pair's_order": {"agree": 1, "disagree": 0}, "mean_difference": 0.025, "mean_absolute_difference_as_percent_of_the_mean_size": 19.2, "mean_absolute_difference_in_changes_between_members_as_percent_of_their_mean_size": 25.0}, "RPBE against r²SCAN": {"on_each_member's_sign": {"agree": 2, "disagree": 0}, "on_each_pair's_order": {"agree": 1, "disagree": 0}, "mean_difference": 0.035, "mean_absolute_difference_as_percent_of_the_mean_size": 26.9, "mean_absolute_difference_in_changes_between_members_as_percent_of_their_mean_size": 41.7}}}, {"quantity": "change in the ideal work of separation, in eV for each guest, when the boundary is parted into two free faces, with the guest in its lowest form on or just under either face", "methods_and_checks": ["r²SCAN relaxations, from a learned potential's search, with the other methods as single points on those structures, scaled to their own lattices. They're at 0 K, with one guest in a small periodic cell. In our tests on 14 cases in metals, twice the area moved the lowest segregation energy by 0.04 eV on average (6% of the mean size, and at most 0.20 eV), and the change in the work of separation by 0.05 eV on average (5% of the mean size, and at most 0.39 eV). Harder searches on other potentials found a form over 0.05 eV lower, in the bulk or at the boundary, in none of 40 random cases, and on the faces in 1 of 40. This sort passed its lab check, of the sign of a guest's effect on cohesion in metals. Most of those measurements are loose, and the size of the change is unchecked."], "members": [{"member": "Σ11 (113)[1-10] symmetric tilt boundary", "r²SCAN": -0.1, "PBEsol": -0.09, "RPBE": -0.16}, {"member": "Σ5 (310)[001] symmetric tilt boundary", "r²SCAN": -0.12, "PBEsol": -0.13, "RPBE": -0.23}], "agreement": {"margin": 0.05, "all methods": {"on_each_member's_sign": {"agree": 2, "disagree": 0}, "on_each_pair's_order": {"agree": 0, "disagree": 0, "too_close_to_tell": 1}}, "PBEsol against r²SCAN": {"on_each_member's_sign": {"agree": 2, "disagree": 0}, "on_each_pair's_order": {"agree": 0, "disagree": 0, "too_close_to_tell": 1}, "mean_difference": 0.0, "mean_absolute_difference_as_percent_of_the_mean_size": 9.1, "mean_absolute_difference_in_changes_between_members_as_percent_of_their_mean_size": null}, "RPBE against r²SCAN": {"on_each_member's_sign": {"agree": 2, "disagree": 0}, "on_each_pair's_order": {"agree": 0, "disagree": 0, "too_close_to_tell": 1}, "mean_difference": -0.085, "mean_absolute_difference_as_percent_of_the_mean_size": 77.3, "mean_absolute_difference_in_changes_between_members_as_percent_of_their_mean_size": null}}}]}